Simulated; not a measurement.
{"film": "amorphous In–Ga–Zn oxide (In:Ga:Zn = 2:3:1)", "defect": "one F in place of an O", "series": "F atoms in place of O in amorphous In–Ga–Zn oxide (In:Ga:Zn = 2:3:1), from site to site", "method": "Plane-wave PAW DFT in our DFT code, at the one k-point (¼, ¼, ¼) and at the film's own fixed lattice. r²SCAN found the structures, with the middle of a smooth cutoff at 330 eV in the searches and then at 540 eV. HSE06, DD-PBE0 and HISS are single points at those structures, at 510 eV. DD-PBE0 has 1/ε∞ = 0.282 of exact exchange, by the film's calculated ε∞, and HISS is a double range-separated hybrid. An even number of electrons was relaxed without spin, and then tested for a lower magnetic state in r²SCAN, but not in the hybrids. \"HSE06, relaxed\" is no single point, but has each structure converged again in HSE06. At each charge DFT relaxed starting structures about the site. Where a first round of those gave a form of the wanted sort, with an even number of electrons, a learned potential proposed more. The lowest form of that sort was taken, which needn't be the lowest in the cell. Where hops were searched, it then settled, step by step, into any lower minimum that it reaches with its charge kept, either over less than 0.2 eV or, if that minimum is no hop away, by a way no higher than its lowest hop. The film wasn't annealed about it. At +1 it's the ion F⁻ at the chosen O's site, or within 2.5 Å of it. At −1, r²SCAN searched for a form that traps two further electrons on metals, of which one lies within 4.2 Å of that site or of the ion. Where there is none, or the level (+1/−1) lies over the conduction edge, it's a shallow donor as far as this search shows, and any such trap is at most metastable. Its starts had the ion at or beside its site, so that form and level are for an ion that has had no time to diffuse away. Parting into a neutral vacancy and a distant ion is often lower, and is estimated apart, where both were calculated. That adds the vacancy's formation energy to that of the added ion that is its cell's lowest in r²SCAN, with no interaction or barrier. Charge 0 wasn't searched, since all three traps of one electron that we tested gave it to the band in a larger cell. A hop moves the defect by over 1.5 Å, or changes which anions are bonded to each other. It keeps its charge all the way, and in r²SCAN has a barrier back of at least 0.15 eV. Ways on which the charge leaves for a band weren't aimed at, and don't count. A move of under 2.5 Å counts only if the ion both loses a metal and gains one. Changing places with an O was hardly searched. A hop may only cross the void that it's in, and leaving that can take several times as much, so the lowest doesn't show how mobile it is. Its hops were aimed at places between the film's atoms. Most leave its own site vacant, though an O may move in. Those by way of a second vacancy, which may be far lower, weren't searched. A hop's barrier is r²SCAN's highest saddle over the start, with no zero-point energy or correction for images. Where it has several, those within 0.1 eV of that one were tested too, and some lower ones, as where its prefactor is large. Its rate adds the waiting time over any of them that lengthens the wait by a quarter or more in some method. An untested one may still be the slowest. A rate is along that one way, and counts no time in any minimum but the start. A hop's end may fall further. A single hop may be undone, so these aren't the activation energies of diffusion. Climbing-image nudged elastic bands (NEBs) ran towards the likeliest neighbouring minima. A saddle was sought at each hump, and any that converged was relaxed down both sides, until saddles, or NEBs with no hump, joined the two ends, or a few rounds had run. The lowest hops found are given, with each sort of end in turn. Rates are from harmonic transition-state theory with quantum modes and no thermal expansion, times Skodje and Truhlar's tunnelling factor for a parabolic barrier. A prefactor is one saddle's rate divided by exp(−barrier/kT), so it includes the zero-point energy, which the barrier leaves out. Every method's rate has r²SCAN's prefactor, in which any other mode within 15 cm⁻¹ of zero counts as 15. The modes are the whole cell's, at the lower cutoff. Structures and charges are r²SCAN's. A way that was still unjoined after a few rounds of NEBs was dropped, unless those put it under every joined hop, in which case more were run. In, Ga and Zn count as bonded to O, F or N within 2.65, 2.35 and 2.5 Å, and to Cl within 0.35 more. Two anions are bonded within 2.1 Å, or 2.3 with Cl. A metal's count of O leaves out an added O₂. Its bond to O is broken or made if it passes that length by 0.15 Å on both sides.", "film's_making": "The film is modelled by 8 cubic, periodic and stoichiometric cells of 174 atoms, with no surface and no hydrogen of their own. A learned potential cooled each from a melt, at 10 K/ps from 1,900 to 700 K, at no pressure. r²SCAN relaxed the cells to zero pressure, though a cube keeps a shear stress of about 1 GPa, and aged them: it put a vacancy (neutral, and +2) or a proton at each O, or a hydride beside each metal atom, relaxed, undid that and relaxed again, and kept any form that was over 0.04 eV lower with no O–O or metal–metal bond. A wider search can still find lower ones. A sputtered or ALD film isn't made so, and its structure may differ.", "known_errors": "At 14 sites of seven such defects in two compositions, r²SCAN's search was repeated with about twice the starts and paths. Two, of F and Cl in an O's place, found lower starts and hadn't ended. Of the others' 14 lowest barriers, eight stayed within 0.05 eV, and six fell, by 3 to 23%, so a lower hop is often missed. Converged again in cells four times as large, in r²SCAN at the lower cutoff, 13 barriers moved by 0.06 eV (root mean square; 4% of their mean), and one of them by about 20%. Another, which moves 26 atoms, didn't converge there. At the same structures, 94 r²SCAN barriers, none of them O₂'s, differed in VASP by 0.05 eV (root mean square; 4% of their mean), and the oxide ion's by 9%. Against the RPA at the same structures, 131 barriers of F, Cl, N₂ and the oxide ion differed by 8% in r²SCAN, 4% in HSE06, 5% in DD-PBE0 and 14% in HISS (root mean squares, over their mean of 1.3 eV). These defects' prefactors weren't tested, and nor was the harmonic approximation.", "lab_check": "We know of no measured barrier or rate that is surely this defect's, so these values are unchecked.", "cell": {"atoms": "In24 Ga36 Zn12 O102", "side_Å": 12.95, "film's_density_g/cm³": 5.81}, "site": "cell 5, site 122 (InGa2), an O that was chosen at random, apart from its cell's others", "charges": [{"charge": "+1", "start": {"it_is": "a fluoride ion", "its_anions": [{"atom": "F", "its_metals_(and_how_many_O_each_has)": "Ga at 1.92 Å (4 O), In at 2.31 Å (5 O)", "Bader_charge_e": -0.8}]}, "search": "36 relaxations at neighbouring places, 28 NEBs and 29 saddles, some of which may be the same", "hops": [{"hop": "F changes places with an O", "its_move_Å": 3.17, "its_metals": {"kept": "none", "lost": "InGa", "gained": "In2"}, "from_its_site_at_the_start_and_the_end_Å": [0.5, 3.3], "an_O_ends_within_1_Å_of_where_it_was": true, "saddles_on_the_way": 3, "film's_change": {"furthest_move": "F by 3.17 Å", "move_over_0.5_Å": "1 F, 5 O, 2 Zn, 1 Ga and 1 In", "bonds_broken": "5 In–O, 1 Ga–O and 3 Zn–O", "bonds_made": "3 In–O, 3 Ga–O and 2 Zn–O"}, "saddle": {"its_unstable_mode_moves_most": "F", "its_anions": [{"atom": "F", "its_metals_(and_how_many_O_each_has)": "Ga at 1.91 Å (4 O), In at 2.30 Å (4 O), In at 2.48 Å (5 O)", "Bader_charge_e": -0.8}], "atoms_within_3.5_Å_of_the_moving_F_xyz": "F 0.00 0.00 0.00; Ga 1.63 -0.39 0.92; In -0.18 2.30 0.00; O 0.63 -1.93 1.36; O 1.60 1.61 0.94; O -1.86 1.45 -0.74; In -1.53 -0.38 -1.91; O 0.40 0.27 -2.58; O -1.72 -2.16 -0.82; Zn -1.10 -2.03 2.21; O 3.11 -0.88 -0.02", "imaginary_wavenumber_cm⁻¹": 48}, "end": {"it_is": "a fluoride ion", "its_anions": [{"atom": "F", "its_metals_(and_how_many_O_each_has)": "In at 2.12 Å (5 O), In at 2.14 Å (4 O)", "Bader_charge_e": -0.79}]}, "end_over_the_start_eV": {"r²SCAN": 0.49, "HSE06": 0.49, "DD-PBE0": 0.5, "HISS": 0.53, "HSE06, relaxed": 0.46}, "barrier_eV": {"r²SCAN": 1.66, "HSE06": 1.71, "DD-PBE0": 1.74, "HISS": 1.88, "HSE06, relaxed": 1.69}, "barrier's_range_across_methods": {"eV": 0.22, "percent_of_their_mean": 13}, "zero-point_change_eV": 0.0, "rates": {"100 °C": {"prefactor_THz": 2.0, "log10_of_the_rate_per_second": {"r²SCAN": -10.2, "HSE06": -10.8, "DD-PBE0": -11.2, "HISS": -13.1, "HSE06, relaxed": -10.5}, "range_in_decades": 3.0}, "250 °C": {"prefactor_THz": 2.0, "log10_of_the_rate_per_second": {"r²SCAN": -3.7, "HSE06": -4.2, "DD-PBE0": -4.5, "HISS": -5.8, "HSE06, relaxed": -4.0}, "range_in_decades": 2.1}, "400 °C": {"prefactor_THz": 2.0, "log10_of_the_rate_per_second": {"r²SCAN": -0.1, "HSE06": -0.5, "DD-PBE0": -0.7, "HISS": -1.8, "HSE06, relaxed": -0.4}, "range_in_decades": 1.7}}}], "barriers_of_the_other_hops_that_were_found,_in_r²SCAN_at_the_lower_cutoff_eV": [1.9, 2.66, 2.69, 2.87, 2.95], "notes": ["While its hops were searched, it settled 0.11 eV under the first search's lowest form, in r²SCAN, and they start from there."]}], "note_on_the_runs": "A run of rough relaxations has up to four, with the time of all and the steps of the longest.", "run_times": ["rough r²SCAN relaxations of a search, in our DFT code, 10 runs (174 atoms): 331 to 1,856 s each on 4 vCPUs (AMD EPYC, AMD EPYC 9755, Intel Xeon).", "rough r²SCAN bands, with their saddles and descents, in our DFT code, 28 runs (174 atoms): 343 to 4,403 s each on 4 vCPUs (AMD EPYC, AMD EPYC 9755, Intel Xeon).", "r²SCAN saddle search and single point, in our DFT code (174 atoms): 375 s on 8 vCPUs (AMD EPYC 9755).", "single points in HSE06, DD-PBE0, HISS, with the search for lower states, in our DFT code, 2 runs (174 atoms): 49 to 57 s each on one H100.", "HSE06 saddle search and single point, in our DFT code (174 atoms): 43 s on one H100.", "r²SCAN relaxation and single point, in our DFT code (174 atoms): 240 s on 8 vCPUs (AMD EPYC 9755).", "HSE06 relaxation and single point, in our DFT code (174 atoms): 28 s on one H100.", "the whole cell's rough r²SCAN force constants, by finite differences, in our DFT code, 2 runs (174 atoms): 216 to 221 s each on one H100."]}